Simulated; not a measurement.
{"material": "P-4m2 InGaAs₂(112) [zincblende (110)] on Ia-3 Lu₂O₃(110)", "family": "junctions of semiconductors and insulators", "design": {"substrate": "Lu2O3", "film": "InGaAs2", "fit": 1}, "method": "One abrupt interface between two stoichiometric slabs in vacuum, at 0 K, with the film strained to the substrate. Indices are on the axes of each space group's standard setting. Each crystal was relaxed beforehand in r²SCAN+rVV10 in VASP. The learned potential PET-MAD ranked its faces and endings, and with D3 chose the arrangement, and but for magnetic metals and some other magnets set the film's thinning and inner displacements and each slab's far face, which DFT holds as they are. r²SCAN+rVV10 in our DFT code (PAW, 480 eV, dipole correction) relaxed up to 6 Å on each side of the interface, and the same atoms of each slab alone, for up to three pairs of endings. The values are those of the pair with the highest work of separation less the cost of its two cuts, which is the potential's less what the bare slabs gain in DFT. Band edges are those of the unstrained bulk crystals in HSE06, plus any spin–orbit shift from r²SCAN in VASP, lined up by the atoms' potentials in each slab's middle, and followed to the interface along any field there.", "check_against_measurements": {"summary": "The valence offsets were compared with published measurements on 103 pairs, whatever face was measured, and the conduction offsets on 40, many of them derived from measured gaps. They were 0.91 and 0.93 eV off (root mean square). Half of the valence offsets were within 0.38 eV, but 19 missed by over 1 eV, and the worst by 3.9 eV. Sorted afterwards, those with a face that is said to be made neutral by a partly filled plane, or with a warning of a field, did no better than predicting no change, and those with a gap of over 6 eV were about 1.2 eV off. The work and the dipole are unchecked. About a fifth of the library was added after this comparison: most of its magnets, ordered alloys and semimetals, every crystal of over 24 atoms, and those with Pr, Nd or a noble gas.", "properties": {"valence offset": {"bar": "missed, with a mean error in a change of 0.92 eV, against a bar of 0.35 and 1.76 for predicting no change", "least_change_taken_as_resolved": "0.95 eV"}, "conduction offset": {"bar": "missed, with a mean error in a change of 0.70 eV, against a bar of 0.35 and 1.42 for predicting no change", "least_change_taken_as_resolved": "0.95 eV"}}}, "warnings": ["The 4f electrons of Lu are held in the core, as for a trivalent atom, by pslibrary's PAW files with an added f projector that was set by agreement with VASP.", "Only those faces of Lu₂O₃ that have small cells were tried, so it may have one of lower energy.", "InGaAs₂ is a small ordered cell, which stands for a crystal whose mixed atoms are usually disordered. Its gap and band edges may differ from a random one's by a few tenths of an eV.", "Nothing tests how far the two crystals would react in time, or whether this interface could be grown. Other faces, endings or oxygen contents can give very different values."], "caution": "Some of these results are doubtful; see the notes after them.", "substrate": {"formula": "Lu2O3", "space_group": "Ia-3", "face": "(110)", "cells_in_the_ending": 1, "outer_planes_before_relaxing": "Lu₃O₃, LuO₃ at 0.4 Å, LuO₃ at 1.8 Å, Lu₃O₂ at 2.2 Å", "on_the_relaxed_bare_face": "each element's outermost atom lies at a depth of 0.0 Å for O and 0.1 Å for Lu", "hse06_gap_eV": 5.72, "r2scan_rvv10_gap_without_spin_orbit_coupling_eV": 4.64, "spin_orbit_coupling_included": true, "bare_ionisation_energy_eV": 6.01, "bare_electron_affinity_eV": 0.29}, "film": {"formula": "InGaAs2", "space_group": "P-4m2", "face": "(112)", "cells_in_the_ending": 1, "outer_planes_before_relaxing": "InGaAs₂, InGaAs₂ at 2.2 Å", "on_the_relaxed_bare_face": "each element's outermost atom lies at a depth of 0.0 Å for As, 0.7 Å for In and 0.8 Å for Ga", "note": "The lattice lengths are the unstrained crystal's, and the bare levels the strained film's.", "hse06_gap_eV": 0.56, "r2scan_rvv10_gap_without_spin_orbit_coupling_eV": 0.33, "spin_orbit_coupling_included": true, "bare_ionisation_energy_eV": 5.06, "bare_electron_affinity_eV": 4.5}, "fit": "3 cells of InGaAs₂(112) on 2 of Lu₂O₃(110), with [20-1] along [001], in 148.3 Å² and 332 atoms; the film is strained by +1.2% and +0.5% in the plane and −0.5% along its normal", "values": {"valence_offset_eV": 2.59, "conduction_offset_eV": -2.56, "work_of_separation_J_per_m2": 0.69, "shortest_distance_across_A": 1.96, "interface_dipole_eV": 1.65, "alignment": "straddling (type I), with the lower conduction edge in InGaAs₂ and the higher valence edge in InGaAs₂"}, "standard_errors": {"work_of_separation_J_per_m2": 0.02, "valence_offset_eV": 0.02, "conduction_offset_eV": 0.02, "interface_dipole_eV": 0.13, "shortest_distance_across_A": 0.02}, "definitions": {"valence_offset_eV": "The film's valence edge less the substrate's.", "conduction_offset_eV": "The film's conduction edge less the substrate's.", "work_of_separation_J_per_m2": "The energy to part the interface into two relaxed slabs, with the film still strained.", "shortest_distance_across_A": "The shortest distance between an atom of the substrate and one of the film.", "interface_dipole_eV": "How far joining raises the film's levels against the substrate's, from where a common vacuum level puts them.", "standard_errors": "Rough allowances for tied endings, a field in a slab, charge in r²SCAN's bands or a semimetal's gap on the k-mesh. They aren't statistical, and leave out the method's own error."}, "search": ["the learned potential PET-MAD, with D3's dispersion, relaxed 64 placings of 2 pairs of endings, and has a work of separation of 0.73 J/m² for this one", "Lu₂O₃ ends, before relaxing and in one cell of its face, in Lu₃O₃, LuO₃ at 0.4 Å, LuO₃ at 1.8 Å, Lu₃O₂ at 2.2 Å", "InGaAs₂ ends, before relaxing and in one cell of its face, in InGaAs₂, InGaAs₂ at 2.2 Å", "InGaAs₂'s indices are on its ordered cell's axes, and its (112) is the (110) face of its parent zincblende"], "other_endings": ["in the same DFT with Lu₂O₃ ending in LuO₃, Lu₃O₂ at 0.4 Å, O at 0.6 Å, Lu₃O₃ at 2.0 Å, which ranks 0.04 J/m² behind: valence offset +2.55 eV, conduction offset −2.61 eV, dipole +1.40 eV and work of separation 0.65 J/m², with a bare ionisation energy of 6.21 eV for Lu₂O₃ and Ga–O nearest across (its joined cell's furthest atom, of O, moved 0.83 Å)", "another pair of endings ties with the first, in this ranking or in the potential's alone, so its values could have come first"], "bonding": "shortest distance across 1.96 Å (Ga–O, the film's atom first); contacts within 1.17 times their covalent radii and 0.7 Å of both atoms' shortest: Ga–O 1.3 per nm² at 1.96–2.05 Å, In–O 2.0 per nm² at 2.20–2.36 Å, As–Lu 5.4 per nm² at 2.81–3.26 Å, In–Lu 0.7 per nm² at 3.27 Å, Ga–Lu 0.7 per nm² at 3.54 Å", "structure": {"cell_A": [[5.912, 8.36, 0.0], [-11.824, 8.36, 0.0], [0.0, 0.0, 53.76]], "symbols": "O Lu O O Lu Lu O O Lu O Lu O O O Lu Lu O O O Lu O Lu O O Lu Lu O O Lu O Lu O O O Lu Lu O O O Lu O Lu O O Lu Lu O O Lu O Lu O O O Lu Lu O O O Lu O Lu O O Lu Lu O O Lu O Lu O O O Lu Lu O O O Lu O Lu O O Lu Lu O O Lu O Lu O O O Lu Lu O O O Lu O Lu O O Lu Lu O O Lu O Lu O O O Lu Lu O O O Lu O Lu O O Lu Lu O O Lu O Lu O O O Lu Lu O O O Lu O Lu O O Lu Lu O O Lu O Lu O O O Lu Lu O O O Lu O Lu O O Lu Lu O O Lu O Lu O O O Lu Lu O O O Lu O Lu O O Lu Lu O O Lu O Lu O O O Lu Lu O O O Lu As In Ga As As In Ga As As In Ga As As In Ga As As In Ga As As In Ga As As In Ga As As In Ga As As In Ga As As In Ga As As In Ga As As In Ga As As In Ga As As In Ga As As In Ga As As In Ga As As In Ga As As In Ga As As In Ga As As In Ga As As In Ga As As In Ga As As In Ga As As In Ga As As In Ga As As In Ga As As In Ga As As In Ga As As In Ga As As In Ga As As In Ga As As In Ga As As In Ga As", "substrate_atoms": 200, "positions_from_the_learned_potential_A": [[0.83, 4.13, 6.88], [-7.64, 8.57, 7.11], [-8.11, 10.65, 6.96], [-5.39, 14.08, 7.1], [1.49, 2.15, 7.28], [4.46, 6.32, 7.32], [2.37, 6.75, 7.12], [-3.62, 10.23, 7.47], [-1.2, 4.03, 7.46], [-9.64, 8.37, 7.5], [1.67, 5.17, 8.55], [5.08, 7.59, 8.83], [-6.75, 9.13, 8.89], [-7.91, 13.41, 8.86], [-7.57, 11.25, 8.97], [-1.66, 7.02, 8.88], [-5.45, 11.64, 9.13], [2.0, 3.0, 9.16], [-0.44, 5.22, 9.12], [-4.6, 9.59, 9.22], [-0.72, 8.26, 10.48], [4.23, 6.41, 10.61], [1.97, 6.21, 10.56], [-0.43, 2.23, 10.75], [-4.42, 12.55, 10.82], [-7.4, 8.36, 10.84], [-5.46, 14.49, 10.9], [-7.89, 10.52, 11.06], [-10.14, 10.32, 11.05], [-5.19, 8.43, 11.16], [-1.28, 7.18, 12.41], [-5.46, 11.49, 12.49], [-7.9, 13.77, 12.49], [-0.45, 5.08, 12.57], [1.67, 5.5, 12.65], [-4.24, 9.68, 12.65], [1.98, 3.36, 12.73], [0.83, 7.59, 12.81], [-10.99, 9.13, 12.81], [-7.59, 11.63, 12.89], [3.79, 8.36, 14.14], [-4.63, 12.68, 14.22], [-2.25, 6.5, 14.23], [-8.16, 10.13, 14.38], [4.43, 6.27, 14.46], [1.48, 2.09, 14.46], [-0.7, 2.41, 14.55], [2.25, 6.04, 14.7], [1.67, 8.22, 14.7], [-6.74, 12.55, 14.78], [-4.24, 9.27, 16.03], [2.12, 3.41, 16.11], [-0.83, 4.95, 16.11], [-10.85, 9.18, 16.19], [-1.67, 7.04, 16.27], [-7.59, 11.22, 16.27], [0.45, 7.46, 16.35], [4.94, 7.13, 16.43], [-6.36, 9.41, 16.43], [1.28, 5.36, 16.51], [-6.62, 12.45, 17.76], [1.28, 2.23, 17.84], [-3.93, 10.41, 17.85], [2.51, 6.41, 18.0], [-7.39, 8.36, 18.08], [-1.48, 4.18, 18.08], [-8.42, 10.31, 18.17], [-1.98, 6.31, 18.32], [-7.19, 14.49, 18.32], [0.7, 4.27, 18.4], [-7.21, 11.38, 19.69], [0.43, 7.29, 19.74], [-10.82, 9.54, 19.76], [-6.35, 9.27, 19.78], [-4.26, 9.71, 19.94], [1.7, 5.48, 19.91], [4.97, 7.54, 19.97], [-5.08, 11.81, 20.18], [-8.03, 13.34, 20.02], [-1.7, 7.48, 20.11], [1.0, 4.11, 21.49], [-7.52, 8.44, 21.44], [-8.22, 10.59, 21.45], [-5.17, 14.3, 21.77], [-10.35, 10.35, 21.77], [4.42, 6.32, 21.78], [2.25, 6.59, 21.83], [-3.7, 10.21, 22.08], [-1.23, 4.14, 21.99], [-9.63, 8.28, 22.1], [1.78, 5.07, 23.25], [5.16, 7.77, 23.3], [-6.49, 9.23, 23.08], [-7.89, 13.0, 22.93], [-7.64, 11.04, 23.48], [-1.65, 7.1, 23.46], [-5.48, 11.52, 24.07], [-9.84, 10.8, 23.93], [-0.26, 5.57, 23.58], [-4.61, 9.48, 23.8], [-2.13, 12.49, 6.88], [1.23, 8.57, 7.11], [0.76, 10.65, 6.96], [-2.43, 5.72, 7.1], [-1.47, 10.51, 7.28], [-4.41, 6.32, 7.32], [-6.49, 6.75, 7.12], [-0.66, 1.87, 7.47], [-4.16, 12.39, 7.46], [-0.77, 8.37, 7.5], [-7.2, 5.17, 8.55], [-3.79, 7.59, 8.83], [2.12, 9.13, 8.89], [-4.96, 5.05, 8.86], [1.3, 11.25, 8.97], [-4.62, 15.38, 8.88], [-2.5, 3.28, 9.13], [-0.96, 11.36, 9.16], [-3.39, 13.58, 9.12], [-1.64, 1.23, 9.22], [-9.59, 8.26, 10.48], [-4.64, 6.41, 10.61], [-6.9, 6.21, 10.56], [-3.39, 10.59, 10.75], [-1.47, 4.19, 10.82], [1.47, 8.36, 10.84], [-2.51, 6.13, 10.9], [0.98, 10.52, 11.06], [-1.27, 10.32, 11.05], [3.67, 8.43, 11.16], [-4.24, 15.54, 12.41], [-2.51, 3.13, 12.49], [-4.94, 5.41, 12.49], [-3.4, 13.44, 12.57], [-7.19, 5.5, 12.65], [-1.28, 1.32, 12.65], [-0.97, 11.72, 12.73], [-8.04, 7.59, 12.81], [-2.12, 9.13, 12.81], [-4.63, 3.27, 12.89], [-5.08, 8.36, 14.14], [-1.67, 4.32, 14.22], [-5.21, 14.86, 14.23], [0.7, 10.13, 14.38], [-4.43, 6.27, 14.46], [-1.48, 10.45, 14.46], [-3.66, 10.77, 14.55], [-6.62, 6.04, 14.7], [-7.19, 8.22, 14.7], [-3.79, 4.18, 14.78], [-1.28, 0.91, 16.03], [-0.83, 11.77, 16.11], [-3.79, 13.31, 16.11], [-1.98, 9.18, 16.19], [-4.63, 15.4, 16.27], [1.28, 11.22, 16.27], [-8.42, 7.46, 16.35], [-3.93, 7.13, 16.43], [2.51, 9.41, 16.43], [-7.59, 5.36, 16.51], [-3.66, 4.09, 17.76], [-1.67, 10.59, 17.84], [-0.97, 2.05, 17.85], [-6.36, 6.41, 18.0], [1.48, 8.36, 18.08], [-4.43, 12.54, 18.08], [0.45, 10.31, 18.17], [-4.94, 14.68, 18.32], [-4.24, 6.13, 18.32], [-2.25, 12.63, 18.4], [-4.2, 3.0, 19.67], [-8.42, 7.28, 19.72], [-2.02, 9.6, 19.76], [2.53, 9.26, 19.82], [-1.27, 1.33, 19.89], [-7.2, 5.47, 19.91], [-3.95, 7.53, 20.03], [-2.07, 3.48, 20.06], [-5.08, 4.93, 20.08], [-4.62, 15.77, 20.15], [-2.26, 12.61, 21.47], [1.27, 8.5, 21.48], [0.65, 10.69, 21.42], [-2.24, 6.04, 21.67], [-1.5, 10.51, 21.76], [-4.44, 6.2, 21.79], [-6.59, 6.52, 21.8], [-0.69, 1.92, 21.9], [-4.31, 12.38, 22.2], [-0.86, 8.42, 22.1], [-1.28, 13.42, 23.31], [-3.83, 7.46, 23.48], [2.2, 9.17, 23.23], [-4.99, 5.02, 23.68], [1.22, 11.19, 23.47], [-4.68, 15.45, 23.5], [-2.66, 3.31, 23.21], [-0.97, 11.37, 23.6], [-3.33, 13.64, 23.95], [-1.77, 1.3, 23.56], [-6.51, 7.43, 46.88], [1.59, 2.84, 46.15], [-6.22, 12.61, 46.08], [-4.85, 14.52, 46.72], [4.3, 8.04, 44.56], [-7.11, 8.71, 44.63], [-5.14, 15.69, 44.56], [-9.65, 9.37, 44.41], [-4.6, 14.32, 42.53], [3.67, 9.43, 42.41], [1.73, 2.46, 42.42], [-6.74, 7.33, 42.39], [-9.54, 9.44, 40.45], [-5.19, 15.68, 40.37], [-7.16, 8.71, 40.37], [4.09, 7.98, 40.29], [-6.62, 7.33, 38.38], [-2.26, 13.58, 38.3], [3.64, 9.4, 38.31], [-4.81, 14.24, 38.22], [4.19, 8.02, 36.32], [-7.22, 8.7, 36.23], [-5.25, 15.66, 36.24], [-9.76, 9.35, 36.15], [-4.71, 14.28, 34.25], [3.59, 9.38, 34.16], [-2.33, 13.55, 34.17], [-6.84, 7.25, 34.08], [-9.66, 9.39, 32.18], [-5.31, 15.64, 32.09], [-7.29, 8.67, 32.1], [3.97, 7.93, 32.01], [-6.72, 7.29, 30.06], [1.58, 2.37, 29.98], [3.45, 9.46, 30.18], [-4.85, 14.14, 30.03], [4.12, 7.88, 28.43], [-7.29, 8.55, 27.81], [-5.31, 15.76, 28.27], [-9.8, 9.37, 27.79], [-5.09, 14.72, 26.16], [-6.12, 12.38, 26.0], [1.54, 2.6, 25.83], [-7.12, 7.3, 25.49], [1.37, 10.22, 46.88], [-2.35, 13.99, 46.15], [-4.25, 7.04, 46.08], [-2.88, 8.95, 46.72], [-5.55, 10.83, 44.56], [0.77, 11.5, 44.63], [-3.17, 10.11, 44.56], [-1.77, 12.16, 44.41], [-2.63, 8.75, 42.53], [-6.18, 12.22, 42.41], [-2.21, 13.61, 42.42], [1.14, 10.12, 42.39], [-1.66, 12.22, 40.45], [-3.22, 10.11, 40.37], [0.72, 11.5, 40.37], [-5.76, 10.76, 40.29], [1.26, 10.12, 38.38], [-0.29, 8.01, 38.3], [-6.21, 12.18, 38.31], [-2.83, 8.66, 38.22], [-5.66, 10.81, 36.32], [0.66, 11.48, 36.23], [-3.28, 10.08, 36.24], [-1.88, 12.13, 36.15], [-2.74, 8.71, 34.25], [-6.26, 12.17, 34.16], [-0.36, 7.98, 34.17], [1.05, 10.03, 34.08], [-1.78, 12.18, 32.18], [-3.34, 10.07, 32.09], [0.6, 11.45, 32.1], [-5.88, 10.72, 32.01], [1.08, 10.15, 30.09], [-2.31, 13.5, 29.96], [-6.29, 12.09, 29.99], [-2.93, 8.62, 29.95], [-5.71, 10.69, 27.96], [0.48, 11.55, 27.93], [-3.32, 10.04, 27.96], [-2.07, 12.15, 27.68], [-2.78, 8.65, 25.96], [-4.61, 6.38, 25.38], [-2.87, 13.87, 25.92], [1.09, 9.91, 26.01], [-8.48, 13.01, 46.88], [-0.38, 8.41, 46.15], [3.63, 9.83, 46.08], [-0.91, 3.38, 46.72], [-3.58, 5.26, 44.56], [2.74, 5.93, 44.63], [-1.2, 4.54, 44.56], [0.2, 6.59, 44.41], [-0.66, 3.18, 42.53], [-4.21, 6.64, 42.41], [-0.24, 8.04, 42.42], [3.11, 4.54, 42.39], [0.31, 6.65, 40.45], [-1.25, 4.54, 40.37], [2.69, 5.92, 40.37], [-3.79, 5.19, 40.29], [-8.59, 12.91, 38.38], [1.68, 2.44, 38.3], [-4.24, 6.61, 38.31], [-0.86, 3.09, 38.22], [-3.69, 5.23, 36.32], [2.63, 5.91, 36.23], [-1.31, 4.51, 36.24], [0.09, 6.56, 36.15], [-0.77, 3.13, 34.25], [-4.29, 6.6, 34.16], [1.61, 2.41, 34.17], [3.02, 4.46, 34.08], [0.19, 6.61, 32.18], [-1.37, 4.49, 32.09], [2.57, 5.88, 32.1], [-3.91, 5.15, 32.01], [-8.66, 12.8, 30.19], [-0.4, 7.98, 30.06], [-4.34, 6.56, 29.94], [-0.99, 3.08, 29.92], [-3.85, 5.26, 27.79], [2.62, 5.77, 28.05], [-1.49, 4.43, 27.86], [0.05, 6.39, 27.97], [-0.87, 3.18, 25.76], [3.57, 9.63, 26.74], [-0.49, 8.2, 26.52], [3.04, 4.53, 25.86]], "relaxed_positions_A": [[0.83, 4.13, 6.88], [-7.64, 8.57, 7.11], [-8.11, 10.65, 6.96], [-5.39, 14.08, 7.1], [1.49, 2.15, 7.28], [4.46, 6.32, 7.32], [2.37, 6.75, 7.12], [-3.62, 10.23, 7.47], [-1.2, 4.03, 7.46], [-9.64, 8.37, 7.5], [1.67, 5.17, 8.55], [5.08, 7.59, 8.83], [-6.75, 9.13, 8.89], [-7.91, 13.41, 8.86], [-7.57, 11.25, 8.97], [-1.66, 7.02, 8.88], [-5.45, 11.64, 9.13], [2.0, 3.0, 9.16], [-0.44, 5.22, 9.12], [-4.6, 9.59, 9.22], [-0.72, 8.26, 10.48], [4.23, 6.41, 10.61], [1.97, 6.21, 10.56], [-0.43, 2.23, 10.75], [-4.42, 12.55, 10.82], [-7.4, 8.36, 10.84], [-5.46, 14.49, 10.9], [-7.89, 10.52, 11.06], [-10.14, 10.32, 11.05], [-5.19, 8.43, 11.16], [-1.28, 7.18, 12.41], [-5.46, 11.49, 12.49], [-7.9, 13.77, 12.49], [-0.45, 5.08, 12.57], [1.67, 5.5, 12.65], [-4.24, 9.68, 12.65], [1.98, 3.36, 12.73], [0.83, 7.59, 12.81], [-10.99, 9.13, 12.81], [-7.59, 11.63, 12.89], [3.79, 8.36, 14.14], [-4.63, 12.68, 14.22], [-2.25, 6.5, 14.23], [-8.16, 10.13, 14.38], [4.43, 6.27, 14.46], [1.48, 2.09, 14.46], [-0.7, 2.41, 14.55], [2.25, 6.04, 14.7], [1.67, 8.22, 14.7], [-6.74, 12.55, 14.78], [-4.24, 9.27, 16.03], [2.12, 3.41, 16.11], [-0.83, 4.95, 16.11], [-10.85, 9.18, 16.19], [-1.67, 7.04, 16.27], [-7.59, 11.22, 16.27], [0.45, 7.46, 16.35], [4.94, 7.13, 16.43], [-6.36, 9.41, 16.43], [1.28, 5.36, 16.51], [-6.62, 12.45, 17.76], [1.28, 2.23, 17.84], [-3.93, 10.41, 17.85], [2.51, 6.41, 18.0], [-7.39, 8.36, 18.08], [-1.48, 4.18, 18.08], [-8.42, 10.31, 18.17], [-1.98, 6.31, 18.32], [-7.19, 14.49, 18.32], [0.7, 4.27, 18.4], [-7.2, 11.38, 19.66], [0.43, 7.3, 19.72], [-10.83, 9.55, 19.74], [-6.35, 9.27, 19.76], [-4.26, 9.71, 19.91], [1.7, 5.49, 19.88], [4.97, 7.54, 19.95], [-5.07, 11.8, 20.13], [-8.03, 13.34, 20.0], [-1.7, 7.49, 20.09], [1.0, 4.12, 21.46], [-7.54, 8.46, 21.41], [-8.23, 10.6, 21.39], [-5.18, 14.3, 21.71], [-10.35, 10.37, 21.72], [4.42, 6.31, 21.73], [2.26, 6.61, 21.77], [-3.7, 10.25, 22.03], [-1.23, 4.14, 21.94], [-9.65, 8.3, 22.04], [1.77, 5.11, 23.19], [5.15, 7.76, 23.21], [-6.52, 9.25, 23.04], [-7.93, 13.04, 22.89], [-7.63, 11.07, 23.39], [-1.67, 7.09, 23.38], [-5.48, 11.55, 23.97], [-9.82, 10.82, 23.85], [-0.28, 5.57, 23.49], [-4.63, 9.49, 23.72], [-2.13, 12.49, 6.88], [1.23, 8.57, 7.11], [0.76, 10.65, 6.96], [-2.43, 5.72, 7.1], [-1.47, 10.51, 7.28], [-4.41, 6.32, 7.32], [-6.49, 6.75, 7.12], [-0.66, 1.87, 7.47], [-4.16, 12.39, 7.46], [-0.77, 8.37, 7.5], [-7.2, 5.17, 8.55], [-3.79, 7.59, 8.83], [2.12, 9.13, 8.89], [-4.96, 5.05, 8.86], [1.3, 11.25, 8.97], [-4.62, 15.38, 8.88], [-2.5, 3.28, 9.13], [-0.96, 11.36, 9.16], [-3.39, 13.58, 9.12], [-1.64, 1.23, 9.22], [-9.59, 8.26, 10.48], [-4.64, 6.41, 10.61], [-6.9, 6.21, 10.56], [-3.39, 10.59, 10.75], [-1.47, 4.19, 10.82], [1.47, 8.36, 10.84], [-2.51, 6.13, 10.9], [0.98, 10.52, 11.06], [-1.27, 10.32, 11.05], [3.67, 8.43, 11.16], [-4.24, 15.54, 12.41], [-2.51, 3.13, 12.49], [-4.94, 5.41, 12.49], [-3.4, 13.44, 12.57], [-7.19, 5.5, 12.65], [-1.28, 1.32, 12.65], [-0.97, 11.72, 12.73], [-8.04, 7.59, 12.81], [-2.12, 9.13, 12.81], [-4.63, 3.27, 12.89], [-5.08, 8.36, 14.14], [-1.67, 4.32, 14.22], [-5.21, 14.86, 14.23], [0.7, 10.13, 14.38], [-4.43, 6.27, 14.46], [-1.48, 10.45, 14.46], [-3.66, 10.77, 14.55], [-6.62, 6.04, 14.7], [-7.19, 8.22, 14.7], [-3.79, 4.18, 14.78], [-1.28, 0.91, 16.03], [-0.83, 11.77, 16.11], [-3.79, 13.31, 16.11], [-1.98, 9.18, 16.19], [-4.63, 15.4, 16.27], [1.28, 11.22, 16.27], [-8.42, 7.46, 16.35], [-3.93, 7.13, 16.43], [2.51, 9.41, 16.43], [-7.59, 5.36, 16.51], [-3.66, 4.09, 17.76], [-1.67, 10.59, 17.84], [-0.97, 2.05, 17.85], [-6.36, 6.41, 18.0], [1.48, 8.36, 18.08], [-4.43, 12.54, 18.08], [0.45, 10.31, 18.17], [-4.94, 14.68, 18.32], [-4.24, 6.13, 18.32], [-2.25, 12.63, 18.4], [-4.2, 3.0, 19.65], [-8.42, 7.29, 19.7], [-2.03, 9.61, 19.74], [2.52, 9.27, 19.79], [-1.27, 1.33, 19.87], [-7.2, 5.49, 19.88], [-3.94, 7.55, 19.99], [-2.08, 3.46, 20.03], [-5.07, 4.94, 20.05], [-4.63, 15.79, 20.12], [-2.23, 12.6, 21.43], [1.26, 8.51, 21.43], [0.64, 10.68, 21.37], [-2.26, 6.03, 21.61], [-1.5, 10.51, 21.73], [-4.45, 6.23, 21.73], [-6.6, 6.54, 21.74], [-0.68, 1.94, 21.86], [-4.28, 12.4, 22.14], [-0.87, 8.42, 22.04], [-1.26, 13.42, 23.24], [-3.83, 7.52, 23.36], [2.19, 9.19, 23.17], [-4.97, 5.05, 23.59], [1.23, 11.21, 23.39], [-4.7, 15.45, 23.42], [-2.63, 3.29, 23.17], [-0.93, 11.39, 23.53], [-3.31, 13.66, 23.85], [-1.78, 1.3, 23.49], [-6.5, 7.41, 46.85], [1.6, 2.82, 46.12], [-6.21, 12.59, 46.04], [-4.84, 14.5, 46.69], [4.31, 8.02, 44.53], [-7.1, 8.69, 44.6], [-5.13, 15.66, 44.52], [-9.64, 9.35, 44.37], [-4.59, 14.3, 42.49], [3.69, 9.41, 42.38], [1.74, 2.44, 42.39], [-6.73, 7.31, 42.36], [-9.53, 9.41, 40.42], [-5.18, 15.66, 40.33], [-7.15, 8.69, 40.34], [4.1, 7.95, 40.26], [-6.61, 7.31, 38.35], [-2.25, 13.56, 38.27], [3.65, 9.37, 38.27], [-4.79, 14.21, 38.19], [4.2, 8.0, 36.28], [-7.21, 8.67, 36.2], [-5.24, 15.63, 36.2], [-9.75, 9.32, 36.12], [-4.7, 14.26, 34.21], [3.6, 9.36, 34.13], [-2.32, 13.53, 34.14], [-6.83, 7.22, 34.05], [-9.65, 9.37, 32.15], [-5.3, 15.62, 32.06], [-7.27, 8.64, 32.07], [3.98, 7.91, 31.98], [-6.7, 7.27, 30.03], [1.6, 2.35, 29.94], [3.46, 9.44, 30.14], [-4.84, 14.11, 30.0], [4.15, 7.86, 28.4], [-7.27, 8.53, 27.79], [-5.27, 15.75, 28.23], [-9.78, 9.36, 27.73], [-5.09, 14.73, 26.11], [-6.12, 12.4, 25.9], [1.56, 2.63, 25.75], [-7.08, 7.28, 25.47], [1.38, 10.19, 46.85], [-2.34, 13.96, 46.12], [-4.24, 7.01, 46.04], [-2.87, 8.92, 46.69], [-5.54, 10.81, 44.53], [0.78, 11.47, 44.6], [-3.16, 10.09, 44.52], [-1.76, 12.14, 44.37], [-2.62, 8.73, 42.49], [-6.17, 12.19, 42.38], [-2.2, 13.59, 42.39], [1.15, 10.09, 42.36], [-1.65, 12.2, 40.42], [-3.21, 10.09, 40.33], [0.73, 11.47, 40.34], [-5.75, 10.74, 40.26], [1.28, 10.1, 38.35], [-0.28, 7.99, 38.27], [-6.2, 12.16, 38.27], [-2.82, 8.64, 38.19], [-5.65, 10.78, 36.28], [0.67, 11.46, 36.2], [-3.27, 10.06, 36.2], [-1.87, 12.11, 36.12], [-2.73, 8.68, 34.21], [-6.25, 12.14, 34.13], [-0.35, 7.96, 34.14], [1.06, 10.01, 34.05], [-1.77, 12.16, 32.15], [-3.33, 10.04, 32.06], [0.61, 11.43, 32.07], [-5.87, 10.7, 31.98], [1.09, 10.13, 30.06], [-2.3, 13.47, 29.91], [-6.27, 12.07, 29.95], [-2.93, 8.59, 29.91], [-5.72, 10.7, 27.89], [0.48, 11.54, 27.89], [-3.33, 10.01, 27.92], [-2.08, 12.13, 27.62], [-2.78, 8.64, 25.89], [-4.57, 6.4, 25.31], [-2.87, 13.88, 25.84], [1.09, 9.88, 25.95], [-8.47, 12.98, 46.85], [-0.37, 8.39, 46.12], [3.64, 9.8, 46.04], [-0.9, 3.35, 46.69], [-3.57, 5.23, 44.53], [2.76, 5.9, 44.6], [-1.19, 4.51, 44.52], [0.21, 6.56, 44.37], [-0.65, 3.15, 42.49], [-4.2, 6.62, 42.38], [-0.23, 8.01, 42.39], [3.12, 4.52, 42.36], [0.32, 6.62, 40.42], [-1.24, 4.51, 40.33], [2.7, 5.9, 40.34], [-3.78, 5.16, 40.26], [-8.58, 12.88, 38.35], [1.69, 2.41, 38.27], [-4.23, 6.58, 38.27], [-0.85, 3.06, 38.19], [-3.68, 5.21, 36.28], [2.64, 5.88, 36.2], [-1.3, 4.48, 36.2], [0.1, 6.54, 36.12], [-0.76, 3.11, 34.21], [-4.28, 6.57, 34.13], [1.62, 2.38, 34.14], [3.03, 4.44, 34.05], [0.2, 6.58, 32.15], [-1.36, 4.47, 32.06], [2.58, 5.86, 32.07], [-3.9, 5.12, 31.98], [-8.65, 12.79, 30.16], [-0.4, 7.95, 30.02], [-4.33, 6.52, 29.9], [-0.96, 3.05, 29.9], [-3.82, 5.24, 27.74], [2.62, 5.77, 28.03], [-1.49, 4.38, 27.84], [0.04, 6.35, 27.93], [-0.86, 3.17, 25.73], [3.56, 9.61, 26.71], [-0.5, 8.2, 26.53], [3.06, 4.56, 25.82]], "largest_force_eV_per_A": 0.037}, "notes_on_the_results": {"known_limit": "Where our DFT code holds a lanthanide's 4f shell in the core, it uses pslibrary's PAW files with an added f projector. That projector was set by agreement with VASP, so a repeat in VASP isn't wholly independent. "}, "run_times": ["structure search with the learned potential PET-MAD and D3 (332 atoms): 1,412 s on 16 vCPUs (AMD EPYC).", "r²SCAN+rVV10 potentials and edges of a bulk crystal in our DFT code (40 atoms): 13 s on 16 vCPUs (AMD EPYC).", "HSE06 band edges of a bulk crystal in our DFT code (40 atoms): 102 s on 60 vCPUs (AMD EPYC).", "r²SCAN+rVV10 potentials and edges of a bulk crystal in our DFT code (4 atoms): 6 s on 16 vCPUs (AMD EPYC).", "HSE06 band edges of a bulk crystal in our DFT code (4 atoms): 7 s on 16 vCPUs (AMD EPYC).", "r²SCAN+rVV10 relaxation of a slab in our DFT code, 3 runs (332 atoms): 7,943 to 8,300 s each on 60 vCPUs (AMD EPYC).", "r²SCAN+rVV10 single point of a slab in our DFT code, 2 runs (332 atoms): 4,680 to 5,811 s each on 60 vCPUs (Intel Xeon).", "r²SCAN+rVV10 relaxation of a slab in our DFT code, 2 runs (200 atoms): 2,636 to 3,754 s each on 16 vCPUs (Intel Xeon).", "r²SCAN+rVV10 single point of a slab in our DFT code, 2 runs (200 atoms): 460 to 751 s each on 16 vCPUs (AMD EPYC, Intel Xeon).", "r²SCAN+rVV10 relaxation of a slab in our DFT code (132 atoms): 187 s on 16 vCPUs (AMD EPYC).", "r²SCAN+rVV10 single point of a slab in our DFT code (132 atoms): 145 s on 16 vCPUs (AMD EPYC)."]}